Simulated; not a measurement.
{"series": "Adsorption of the compounds MCl5 on bare α-quartz SiO₂(0001), closed by siloxane bridges", "what_changes": "the central atom M", "about": "These values are gathered from the members' own records, and the series may have further members that aren't given here. A pair of members is compared in the methods that have both. The methods disagree on it if two put it in opposite orders, each by more than any stated margin, and it's otherwise too close to tell if one is within that margin. Signs are counted likewise. A percentage is null where the mean size is within the margin. Agreement between methods doesn't show that they're right.", "quantities": [{"quantity": "adsorption energy, in eV", "methods_and_checks": ["Plane-wave PAW DFT, with one adsorbate in a periodic slab's cell. A learned potential proposed the poses, r²SCAN+rVV10 relaxed the best, and the other functionals took its lowest structure, which they relaxed again on metals and left as it was elsewhere, so another form may be lower in them. Each value is for the lowest structure found in which the adsorbate stays whole, counted from the clean slab and the free adsorbate, and is negative for binding. A member that reacted in every start, or in effect in its lowest structure, is missing. Reactions weren't searched for and no barrier was calculated, so a member with no remark on a lower product may be only metastable too. Members can also differ in their cell, as each one's coverage shows, and unlike surfaces in their slab's thickness and in how fully they're ended."], "members": [{"member": "MoCl5", "note": "0.7 per nm²; no bond to the surface; its class is unchecked against measurements", "r²SCAN+rVV10": -0.43, "rev-vdW-DF2": -0.37, "RPBE-D3": -0.46, "HSE06-D3": -0.65, "ωB97M-V": -0.53}, {"member": "TaCl5", "note": "0.7 per nm²; no bond to the surface; its class is unchecked against measurements", "r²SCAN+rVV10": -0.42, "rev-vdW-DF2": -0.35, "RPBE-D3": -0.44, "HSE06-D3": -0.62, "ωB97M-V": -0.49}, {"member": "WCl5", "note": "0.7 per nm²; no bond to the surface; its class is unchecked against measurements", "r²SCAN+rVV10": -0.42, "rev-vdW-DF2": -0.36, "RPBE-D3": -0.49, "HSE06-D3": -0.63, "ωB97M-V": -0.47}], "agreement": {"margin": 0.05, "all methods": {"on_each_member's_sign": {"agree": 3, "disagree": 0}, "on_each_pair's_order": {"agree": 0, "disagree": 0, "too_close_to_tell": 3}}, "rev-vdW-DF2 against r²SCAN+rVV10": {"on_each_member's_sign": {"agree": 3, "disagree": 0}, "on_each_pair's_order": {"agree": 0, "disagree": 0, "too_close_to_tell": 3}, "mean_difference": 0.0633, "mean_absolute_difference_as_percent_of_the_mean_size": 15.0, "mean_absolute_difference_in_changes_between_members_as_percent_of_their_mean_size": null}, "RPBE-D3 against r²SCAN+rVV10": {"on_each_member's_sign": {"agree": 3, "disagree": 0}, "on_each_pair's_order": {"agree": 0, "disagree": 0, "too_close_to_tell": 3}, "mean_difference": -0.04, "mean_absolute_difference_as_percent_of_the_mean_size": 9.4, "mean_absolute_difference_in_changes_between_members_as_percent_of_their_mean_size": null}, "HSE06-D3 against r²SCAN+rVV10": {"on_each_member's_sign": {"agree": 3, "disagree": 0}, "on_each_pair's_order": {"agree": 0, "disagree": 0, "too_close_to_tell": 3}, "mean_difference": -0.21, "mean_absolute_difference_as_percent_of_the_mean_size": 49.6, "mean_absolute_difference_in_changes_between_members_as_percent_of_their_mean_size": null}, "ωB97M-V against r²SCAN+rVV10": {"on_each_member's_sign": {"agree": 3, "disagree": 0}, "on_each_pair's_order": {"agree": 0, "disagree": 0, "too_close_to_tell": 3}, "mean_difference": -0.0733, "mean_absolute_difference_as_percent_of_the_mean_size": 17.3, "mean_absolute_difference_in_changes_between_members_as_percent_of_their_mean_size": null}}}]}